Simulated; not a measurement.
{"material": "R-3m Pt₃Te₄(0001) on Pn-3m SiC₂N₄(100)", "family": "metals on semiconductors and insulators", "design": {"substrate": "SiC2N4", "film": "Pt3Te4", "fit": 1}, "method": "One abrupt interface between two stoichiometric slabs in vacuum, at 0 K, with the film strained to the substrate. Indices are on the axes of each space group's standard setting. Each crystal was relaxed beforehand in r²SCAN+rVV10 in VASP. The learned potential PET-MAD ranked its faces and endings, and with D3 chose the arrangement, and but for magnetic metals and some other magnets set the film's thinning and inner displacements and each slab's far face, which DFT holds as they are. r²SCAN+rVV10 in our DFT code (PAW, 480 eV, dipole correction) relaxed up to 6 Å on each side of the interface, and the same atoms of each slab alone, for up to three pairs of endings. The values are those of the pair with the highest work of separation less the cost of its two cuts, which is the potential's less what the bare slabs gain in DFT. Band edges are those of the unstrained bulk crystals in HSE06, plus any spin–orbit shift from r²SCAN in VASP, lined up by the atoms' potentials in each slab's middle, and followed to the interface along any field there.", "check_against_measurements": {"summary": "The barriers were compared with published measurements on 249 pairs, whatever face was measured and with a pair's two barriers related by its measured gap, and were 0.45 eV off for electrons and 0.53 for holes (root mean square), with the largest misses on wide gaps. Their differences between two substrates under one metal beat predicting none, though for electrons only narrowly without the gaps of over 5 eV, but those between two metals on one substrate didn't: they were 0.44 eV off against 0.38, though 70% of those measured at 0.2 eV or more had the right sign. The works were compared with those of 62 pairs, mostly from liquid drops on ceramics or glass and then raised by 28% (the median by which the solid metals' calculated surface energies exceed their liquids' measured surface tensions), and were 0.76 J/m² too high on average, most of all on nitrides, SiC and diamond, and their differences were worse than predicting none (1.04 against 0.54 J/m²). The dipole is unchecked. Where two metals' barriers were calculated to differ by 0.65 eV or more, the measured difference was typically a third of that, so a ranking of metals is the calculation's, and may not hold in real contacts. The 25 electron barriers that were calculated at 0.6 eV or less, with 1.5 eV or more for holes, were 0.5 eV too low on average. About a fifth of the library was added after this comparison: most of its magnets, ordered alloys and semimetals, every crystal of over 24 atoms, and those with Pr, Nd or a noble gas. Eleven electron barriers with those metals, seven of them Cr's, were then 0.77 eV off, or 0.43 without Cr on BN, which was 2.2 eV too low. Three more were stopped unfinished.", "properties": {"electron barrier": {"bar": "missed, with an error in a change of substrate of 0.63 eV, against a bar of 0.40 and 1.31 for predicting no change", "least_change_taken_as_resolved": "0.65 eV"}, "hole barrier": {"bar": "missed, with an error in a change of substrate of 0.80 eV, against a bar of 0.40 and 1.71 for predicting no change", "least_change_taken_as_resolved": "0.8 eV"}}, "failed": {"a barrier's change between two metals on one substrate": "an error of 0.44 eV, against a bar of 0.40 and 0.38 for predicting no change", "work of separation": "an error in a change of 1.04 J/m², against a bar of 0.45 and 0.54 for predicting no change"}}, "known_limit": "Against measurements of liquid metals on crystals with a gap, this method's works of separation did worse than predicting no change. They are those of ideal, clean faces, and can be many times the measured ones, above all on diamond, SiC and nitrides.", "warnings": ["Nothing tests how far the two crystals would react in time, or whether this interface could be grown. Other faces, endings or oxygen contents can give very different values."], "caution": "Some of these results are doubtful; see the notes after them.", "substrate": {"formula": "SiC2N4", "space_group": "Pn-3m", "lattice_lengths_A": [6.639, 6.639, 6.639], "face": "(100)", "cells_in_the_ending": 1, "outer_planes_before_relaxing": "N, C at 0.7 Å, N at 1.4 Å, Si at 2.4 Å (the cut goes through a plane of N₂, and leaves it partly filled, with N)", "on_the_relaxed_bare_face": "each element's outermost atom lies at a depth of 0.0 Å for N, 0.5 Å for C and 1.8 Å for Si", "hse06_gap_eV": 5.56, "r2scan_rvv10_gap_without_spin_orbit_coupling_eV": 4.79, "spin_orbit_coupling_included": false, "bare_ionisation_energy_eV": 9.04, "bare_electron_affinity_eV": 3.47}, "film": {"formula": "Pt3Te4", "space_group": "R-3m", "lattice_lengths_A": [3.997, 3.997, 36.232], "face": "(0001)", "cells_in_the_ending": 1, "outer_planes_before_relaxing": "Te, Pt at 1.2 Å, Pt at 2.7 Å", "on_the_relaxed_bare_face": "each element's outermost atom lies at a depth of 0.0 Å for Te and 1.3 Å for Pt", "note": "The lattice lengths are the unstrained crystal's, and the bare levels the strained film's.", "bare_work_function_eV": 4.74}, "fit": "10 cells of Pt₃Te₄(0001) on 3 of SiC₂N₄(100), with [10-10] along [010], in 132.2 Å² and 196 atoms; the film is strained by −0.3% and −4.1% in the plane and +3.7% along its normal", "values": {"electron_barrier_eV": 3.34, "hole_barrier_eV": 2.22, "work_of_separation_J_per_m2": 0.45, "shortest_distance_across_A": 2.15, "interface_dipole_eV": -2.07}, "standard_errors": {}, "definitions": {"electron_barrier_eV": "The substrate's conduction edge less the Fermi level.", "hole_barrier_eV": "The Fermi level less the substrate's valence edge.", "work_of_separation_J_per_m2": "The energy to part the interface into two relaxed slabs, with the film still strained.", "shortest_distance_across_A": "The shortest distance between an atom of the substrate and one of the film.", "interface_dipole_eV": "How far joining raises the film's levels against the substrate's, from where a common vacuum level puts them."}, "search": ["the learned potential PET-MAD, with D3's dispersion, relaxed 32 placings of 2 pairs of endings, and has a work of separation of 0.53 J/m² for this one", "SiC₂N₄ ends, before relaxing and in one cell of its face, in N, C at 0.7 Å, N at 1.4 Å, Si at 2.4 Å (the cut goes through a plane of N₂, and leaves it partly filled, with N)", "Pt₃Te₄ ends, before relaxing and in one cell of its face, in Te, Pt at 1.2 Å, Pt at 2.7 Å"], "other_endings": ["in the same DFT with Pt₃Te₄ ending in Te, Pt at 1.4 Å, Te at 2.8 Å, which ranks 0.11 J/m² behind: electron barrier 2.87 eV, hole barrier 2.69 eV, dipole −1.72 eV and work of separation 0.33 J/m², with a bare work function of 4.63 eV for Pt₃Te₄ and Te–Si nearest across (its joined cell's furthest atom, of N, moved 2.47 Å; less sure, for a rearranged joined cell and a rearranged bare slab)"], "bonding": "shortest distance across 2.15 Å (Te–N, the film's atom first); contacts within 1.17 times their covalent radii and 0.7 Å of both atoms' shortest: Te–N 0.8 per nm² at 2.15 Å, Te–Si 2.3 per nm² at 2.63–2.75 Å", "structure": {"cell_A": [[6.639, 0.0, 0.0], [0.0, 19.918, 0.0], [0.0, 0.0, 43.2]], "symbols": "N C N Si N N C C N N Si N N C C N N Si N N C C N N Si N N C C N N Si N N C C N N Si N C N N C N Si N N C C N N Si N N C C N N Si N N C C N N Si N N C C N N Si N N C C N N Si N C N N C N Si N N C C N N Si N N C C N N Si N N C C N N Si N N C C N N Si N N C C N N Si N C N Te Pt Te Te Pt Pt Te Te Pt Te Te Pt Pt Te Te Pt Te Te Pt Pt Te Te Pt Te Te Pt Pt Te Te Pt Te Te Pt Pt Te Te Pt Te Te Pt Pt Te Te Pt Te Te Pt Pt Te Te Pt Te Te Pt Pt Te Te Pt Te Te Pt Pt Te Te Pt Te Te Pt Pt Te", "substrate_atoms": 126, "positions_from_the_learned_potential_A": [[6.25, 0.35, 6.62], [5.96, 1.15, 7.43], [5.72, 2.09, 8.3], [4.47, 2.38, 9.25], [3.15, 1.41, 9.48], [4.36, 3.82, 10.11], [2.1, 1.26, 10.07], [5.11, 4.78, 10.25], [1.06, 1.09, 10.63], [5.75, 5.76, 10.44], [0.05, 0.04, 11.51], [5.67, 0.97, 12.44], [0.97, 5.67, 12.44], [4.98, 1.66, 13.13], [1.66, 4.98, 13.13], [4.29, 2.35, 13.83], [2.35, 4.29, 13.83], [3.32, 3.32, 14.79], [2.35, 2.35, 15.76], [4.29, 4.29, 15.76], [1.66, 1.66, 16.45], [4.98, 4.98, 16.45], [0.97, 0.97, 17.15], [5.67, 5.67, 17.15], [0.0, 0.0, 18.11], [5.67, 0.97, 19.08], [0.97, 5.67, 19.08], [4.98, 1.66, 19.77], [1.66, 4.98, 19.77], [4.29, 2.35, 20.47], [2.35, 4.29, 20.47], [3.29, 3.29, 21.41], [2.29, 2.26, 22.32], [4.26, 4.26, 22.42], [1.63, 1.61, 23.06], [4.76, 5.13, 23.06], [0.88, 0.97, 23.79], [5.25, 6.05, 23.72], [0.89, 19.27, 24.25], [1.32, 5.26, 23.81], [1.94, 4.4, 24.45], [2.58, 3.57, 25.03], [6.25, 6.99, 6.62], [5.96, 7.79, 7.43], [5.72, 8.73, 8.3], [4.47, 9.02, 9.25], [3.15, 8.05, 9.48], [4.36, 10.46, 10.11], [2.1, 7.9, 10.07], [5.11, 11.42, 10.25], [1.06, 7.73, 10.63], [5.75, 12.4, 10.44], [0.05, 6.68, 11.51], [5.67, 7.61, 12.44], [0.97, 12.31, 12.44], [4.98, 8.3, 13.13], [1.66, 11.62, 13.13], [4.29, 8.99, 13.83], [2.35, 10.92, 13.83], [3.32, 9.96, 14.79], [2.35, 8.99, 15.76], [4.29, 10.92, 15.76], [1.66, 8.3, 16.45], [4.98, 11.62, 16.45], [0.97, 7.61, 17.15], [5.67, 12.31, 17.15], [0.0, 6.64, 18.11], [5.67, 7.61, 19.08], [0.97, 12.31, 19.08], [4.98, 8.3, 19.77], [1.66, 11.62, 19.77], [4.29, 8.99, 20.47], [2.35, 10.92, 20.47], [3.38, 10.02, 21.41], [2.45, 9.08, 22.49], [4.39, 11.06, 22.31], [1.55, 8.52, 23.02], [4.73, 12.02, 22.93], [0.59, 7.98, 23.56], [5.07, 13.03, 23.54], [0.2, 6.45, 24.14], [1.14, 12.45, 23.71], [1.93, 11.73, 24.36], [2.69, 11.04, 24.97], [6.25, 13.63, 6.62], [5.96, 14.43, 7.43], [5.72, 15.37, 8.3], [4.47, 15.66, 9.25], [3.15, 14.69, 9.48], [4.36, 17.1, 10.11], [2.1, 14.54, 10.07], [5.11, 18.06, 10.25], [1.06, 14.37, 10.63], [5.75, 19.04, 10.44], [0.05, 13.32, 11.51], [5.67, 14.24, 12.44], [0.97, 18.95, 12.44], [4.98, 14.94, 13.13], [1.66, 18.26, 13.13], [4.29, 15.63, 13.83], [2.35, 17.56, 13.83], [3.32, 16.6, 14.79], [2.35, 15.63, 15.76], [4.29, 17.56, 15.76], [1.66, 14.94, 16.45], [4.98, 18.26, 16.45], [0.97, 14.24, 17.15], [5.67, 18.95, 17.15], [0.0, 13.28, 18.11], [5.67, 14.24, 19.08], [0.97, 18.95, 19.08], [4.98, 14.94, 19.77], [1.66, 18.26, 19.77], [4.29, 15.63, 20.47], [2.35, 17.56, 20.47], [3.42, 16.69, 21.38], [2.48, 15.85, 22.53], [4.5, 17.76, 22.13], [1.4, 15.44, 22.84], [5.49, 18.04, 22.74], [0.29, 15.06, 23.19], [6.5, 18.34, 23.34], [6.61, 13.6, 23.99], [2.46, 18.64, 24.2], [3.13, 17.73, 24.65], [3.88, 16.86, 25.03], [3.36, 0.74, 36.58], [2.29, 2.73, 35.12], [4.53, 2.73, 33.68], [3.43, 0.71, 30.89], [2.36, 2.74, 29.67], [1.33, 0.81, 28.13], [3.57, 0.84, 26.82], [3.36, 4.72, 36.58], [2.29, 6.72, 35.12], [4.53, 6.72, 33.68], [3.46, 4.72, 30.96], [2.45, 6.73, 29.65], [1.34, 4.72, 28.18], [3.59, 4.74, 26.92], [0.04, 2.73, 36.58], [5.6, 4.73, 35.12], [1.21, 4.73, 33.68], [0.12, 2.73, 30.98], [5.72, 4.73, 29.67], [4.62, 2.76, 28.18], [0.21, 2.78, 26.88], [3.36, 8.71, 36.58], [2.29, 10.7, 35.12], [4.53, 10.7, 33.68], [3.49, 8.73, 30.95], [2.39, 10.68, 29.61], [1.36, 8.71, 28.13], [3.59, 8.67, 26.82], [0.04, 6.72, 36.58], [5.6, 8.71, 35.12], [1.21, 8.71, 33.68], [0.19, 6.72, 30.94], [5.77, 8.74, 29.68], [4.66, 6.76, 28.19], [0.25, 6.7, 26.87], [3.36, 12.69, 36.58], [2.29, 14.68, 35.12], [4.53, 14.68, 33.68], [3.47, 12.7, 30.83], [2.44, 14.68, 29.49], [1.37, 12.61, 28.06], [3.61, 12.56, 26.77], [0.04, 10.7, 36.58], [5.6, 12.69, 35.12], [1.21, 12.69, 33.68], [0.17, 10.72, 30.97], [5.75, 12.64, 29.58], [4.65, 10.64, 28.13], [0.23, 10.63, 26.83], [3.36, 16.68, 36.58], [2.29, 18.67, 35.12], [4.53, 18.67, 33.68], [3.47, 16.66, 30.87], [2.39, 18.65, 29.56], [1.26, 16.65, 27.98], [3.65, 16.64, 27.15], [0.04, 14.68, 36.58], [5.6, 16.68, 35.12], [1.21, 16.68, 33.68], [0.18, 14.68, 30.79], [5.72, 16.69, 29.56], [4.74, 14.55, 28.05], [0.27, 14.49, 26.6], [0.04, 18.67, 36.58], [5.6, 0.74, 35.12], [1.21, 0.74, 33.68], [0.15, 18.66, 30.85], [5.71, 0.78, 29.63], [4.62, 18.78, 28.1], [0.27, 18.79, 26.78]], "relaxed_positions_A": [[6.25, 0.35, 6.62], [5.96, 1.15, 7.43], [5.72, 2.09, 8.3], [4.47, 2.38, 9.25], [3.15, 1.41, 9.48], [4.36, 3.82, 10.11], [2.1, 1.26, 10.07], [5.11, 4.78, 10.25], [1.06, 1.09, 10.63], [5.75, 5.76, 10.44], [0.05, 0.04, 11.51], [5.67, 0.97, 12.44], [0.97, 5.67, 12.44], [4.98, 1.66, 13.13], [1.66, 4.98, 13.13], [4.29, 2.35, 13.83], [2.35, 4.29, 13.83], [3.32, 3.32, 14.79], [2.35, 2.35, 15.76], [4.29, 4.29, 15.76], [1.66, 1.66, 16.45], [4.98, 4.98, 16.45], [0.97, 0.97, 17.15], [5.67, 5.67, 17.15], [0.0, 0.0, 18.11], [5.67, 0.97, 19.08], [0.97, 5.67, 19.08], [4.98, 1.66, 19.77], [1.66, 4.98, 19.77], [4.29, 2.35, 20.47], [2.35, 4.29, 20.47], [3.26, 3.26, 21.43], [2.21, 2.19, 22.21], [4.2, 4.17, 22.5], [1.6, 1.52, 23.0], [4.75, 5.04, 23.12], [0.91, 0.86, 23.75], [5.28, 5.93, 23.76], [0.9, 19.17, 24.25], [1.4, 5.3, 23.86], [1.85, 4.28, 24.44], [2.34, 3.34, 24.98], [6.25, 6.99, 6.62], [5.96, 7.79, 7.43], [5.72, 8.73, 8.3], [4.47, 9.02, 9.25], [3.15, 8.05, 9.48], [4.36, 10.46, 10.11], [2.1, 7.9, 10.07], [5.11, 11.42, 10.25], [1.06, 7.73, 10.63], [5.75, 12.4, 10.44], [0.05, 6.68, 11.51], [5.67, 7.61, 12.44], [0.97, 12.31, 12.44], [4.98, 8.3, 13.13], [1.66, 11.62, 13.13], [4.29, 8.99, 13.83], [2.35, 10.92, 13.83], [3.32, 9.96, 14.79], [2.35, 8.99, 15.76], [4.29, 10.92, 15.76], [1.66, 8.3, 16.45], [4.98, 11.62, 16.45], [0.97, 7.61, 17.15], [5.67, 12.31, 17.15], [0.0, 6.64, 18.11], [5.67, 7.61, 19.08], [0.97, 12.31, 19.08], [4.98, 8.3, 19.77], [1.66, 11.62, 19.77], [4.29, 8.99, 20.47], [2.35, 10.92, 20.47], [3.34, 9.98, 21.44], [2.37, 8.98, 22.38], [4.33, 10.98, 22.37], [1.49, 8.45, 23.0], [4.76, 11.91, 23.0], [0.56, 7.94, 23.6], [5.18, 12.86, 23.64], [0.21, 6.4, 24.21], [1.37, 12.56, 23.8], [1.9, 11.56, 24.36], [2.46, 10.66, 24.89], [6.25, 13.63, 6.62], [5.96, 14.43, 7.43], [5.72, 15.37, 8.3], [4.47, 15.66, 9.25], [3.15, 14.69, 9.48], [4.36, 17.1, 10.11], [2.1, 14.54, 10.07], [5.11, 18.06, 10.25], [1.06, 14.37, 10.63], [5.75, 19.04, 10.44], [0.05, 13.32, 11.51], [5.67, 14.24, 12.44], [0.97, 18.95, 12.44], [4.98, 14.94, 13.13], [1.66, 18.26, 13.13], [4.29, 15.63, 13.83], [2.35, 17.56, 13.83], [3.32, 16.6, 14.79], [2.35, 15.63, 15.76], [4.29, 17.56, 15.76], [1.66, 14.94, 16.45], [4.98, 18.26, 16.45], [0.97, 14.24, 17.15], [5.67, 18.95, 17.15], [0.0, 13.28, 18.11], [5.67, 14.24, 19.08], [0.97, 18.95, 19.08], [4.98, 14.94, 19.77], [1.66, 18.26, 19.77], [4.29, 15.63, 20.47], [2.35, 17.56, 20.47], [3.4, 16.67, 21.41], [2.44, 15.83, 22.5], [4.49, 17.72, 22.14], [1.37, 15.4, 22.84], [5.51, 17.97, 22.73], [0.27, 15.0, 23.2], [6.54, 18.24, 23.29], [6.69, 13.53, 24.04], [2.48, 18.57, 24.24], [3.15, 17.64, 24.64], [3.89, 16.76, 25.04], [3.34, 0.72, 36.55], [2.27, 2.71, 35.09], [4.52, 2.71, 33.65], [3.42, 0.68, 30.86], [2.34, 2.73, 29.68], [1.35, 0.8, 28.1], [3.58, 0.84, 26.78], [3.34, 4.7, 36.55], [2.27, 6.7, 35.09], [4.52, 6.7, 33.65], [3.43, 4.69, 31.0], [2.41, 6.7, 29.7], [1.29, 4.7, 28.19], [3.57, 4.75, 26.97], [0.02, 2.71, 36.55], [5.59, 4.71, 35.09], [1.2, 4.71, 33.65], [0.1, 2.71, 30.97], [5.67, 4.69, 29.71], [4.61, 2.74, 28.18], [0.2, 2.76, 26.88], [3.34, 8.69, 36.55], [2.27, 10.68, 35.09], [4.52, 10.68, 33.65], [3.45, 8.71, 30.97], [2.33, 10.67, 29.65], [1.32, 8.68, 28.15], [3.56, 8.65, 26.85], [0.02, 6.7, 36.55], [5.59, 8.69, 35.09], [1.2, 8.69, 33.65], [0.14, 6.7, 30.93], [5.72, 8.73, 29.71], [4.61, 6.74, 28.23], [0.2, 6.68, 26.88], [3.34, 12.67, 36.55], [2.27, 14.66, 35.09], [4.52, 14.66, 33.65], [3.42, 12.69, 30.87], [2.39, 14.67, 29.54], [1.32, 12.6, 28.09], [3.57, 12.57, 26.83], [0.02, 10.68, 36.55], [5.59, 12.67, 35.09], [1.2, 12.67, 33.65], [0.12, 10.7, 30.99], [5.7, 12.61, 29.62], [4.6, 10.62, 28.16], [0.18, 10.6, 26.87], [3.34, 16.66, 36.55], [2.27, 18.65, 35.09], [4.52, 18.65, 33.65], [3.45, 16.64, 30.88], [2.38, 18.62, 29.55], [1.23, 16.63, 27.97], [3.63, 16.62, 27.16], [0.02, 14.66, 36.55], [5.59, 16.66, 35.09], [1.2, 16.66, 33.65], [0.13, 14.67, 30.79], [5.69, 16.67, 29.56], [4.68, 14.53, 28.08], [0.21, 14.46, 26.63], [0.02, 18.65, 36.55], [5.59, 0.72, 35.09], [1.2, 0.72, 33.65], [0.13, 18.64, 30.83], [5.71, 0.76, 29.62], [4.61, 18.77, 28.06], [0.25, 18.78, 26.77]], "largest_force_eV_per_A": 0.423}, "notes_on_the_results": {"warnings": ["The slab of SiC₂N₄ carries a field, by which its levels are put 0.23 eV higher at the interface than in its middle. The values are less sure for that.", "SiC₂N₄'s bare levels, and so the dipole, are those of its partly filled plane, and may be far from a real surface's. So may the line-up, where the crystals hardly bond.", "The joined cell has rearranged, moving an atom of N in SiC₂N₄ by 2.7 Å, and another search could end elsewhere.", "Alone, the slab of SiC₂N₄ has rearranged, moving an atom of N by 3.6 Å. Its bare levels are that slab's, and the work is measured against it.", "Relaxation hadn't settled in the joined cell (0.42 eV/Å)."]}, "run_times": ["structure search with the learned potential PET-MAD and D3 (196 atoms): 528 s on 16 vCPUs (AMD EPYC).", "r²SCAN+rVV10 potentials and edges of a bulk crystal in our DFT code (14 atoms): 5 s on 16 vCPUs (AMD EPYC).", "HSE06 band edges of a bulk crystal in our DFT code (14 atoms): 7 s on 16 vCPUs (AMD EPYC).", "r²SCAN+rVV10 relaxation of a slab in our DFT code, 7 runs (70 to 196 atoms): 184 to 4,490 s each on 16 vCPUs (Intel Xeon).", "r²SCAN+rVV10 single point of a slab in our DFT code, 5 runs (70 to 196 atoms): 147 to 967 s each on 16 vCPUs (Intel Xeon).", "r²SCAN+rVV10 single point of a slab in our DFT code, with no result as it stopped with an error: 775 s on 16 vCPUs (Intel Xeon)."]}